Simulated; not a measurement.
{"series": "Adsorption of trimethylsilyl compounds, Me3SiX, on bare monoclinic HfO₂(001), beyond DFT", "what_changes": "the group X", "about": "These values are gathered from the members' own records, and the series may have further members that aren't given here. A pair of members is compared in the methods that have both. The methods disagree on it if two put it in opposite orders, each by more than any stated margin, and it's otherwise too close to tell if one is within that margin. Signs are counted likewise. A percentage is null where the mean size is within the margin. Agreement between methods doesn't show that they're right.", "quantities": [{"quantity": "adsorption energy, in eV", "methods_and_checks": ["Plane-wave PAW DFT, with one adsorbate in a periodic slab's cell. A learned potential proposed the poses, r²SCAN+rVV10 relaxed the best, and the other functionals took its lowest structure, which they relaxed again on metals and left as it was elsewhere, so another form may be lower in them. Each value is for the lowest structure found in which the adsorbate stays whole, counted from the clean slab and the free adsorbate, and is negative for binding. A member that reacted in every start, or in effect in its lowest structure, is missing. Reactions weren't searched for and no barrier was calculated, so a member with no remark on a lower product may be only metastable too. Members can also differ in their cell, as each one's coverage shows, and unlike surfaces in their slab's thickness and in how fully they're ended. The methods beyond DFT are single points on r²SCAN+rVV10's structures. The RPA takes the whole slab and PBEsol's orbitals, and rSE adds renormalised single excitations. A CCSD(T)-corrected value is RPA+rSE's on the slab, or failing that r²SCAN+rVV10's, plus CCSD(T)'s difference from it on a capped cluster."], "members": [{"member": "SiMe3Cl", "note": "0.9 per nm²; Cl bonded to the surface's Hf at 2.62 Å, with 1 Hf–O bond of the slab opened; counted from a metastable form of the clean slab; the search also met a lower product of a reaction, at -3.11 eV in r²SCAN+rVV10; in r²SCAN+rVV10 its class is unchecked against measurements; in RPA+rSE its class is unchecked against measurements", "RPA+rSE": -1.34, "RPA": -1.25, "r²SCAN+rVV10": -1.39, "rev-vdW-DF2": -1.12, "RPBE-D3": -0.99, "HSE06-D3": -1.56, "ωB97M-V": -1.38}, {"member": "SiMe3(NMe2)", "note": "0.9 per nm²; N bonded to the surface's Hf at 2.39 Å, with 1 Hf–O bond of the slab opened; counted from a metastable form of the clean slab; in r²SCAN+rVV10 its class is unchecked against measurements; in RPA+rSE its class is unchecked against measurements", "RPA+rSE": -1.88, "RPA": -1.7, "r²SCAN+rVV10": -1.88, "rev-vdW-DF2": -1.47, "RPBE-D3": -1.46, "HSE06-D3": -2.02, "ωB97M-V": -1.93}], "agreement": {"margin": 0.05, "all methods": {"on_each_member's_sign": {"agree": 2, "disagree": 0}, "on_each_pair's_order": {"agree": 1, "disagree": 0}}, "RPA against RPA+rSE": {"on_each_member's_sign": {"agree": 2, "disagree": 0}, "on_each_pair's_order": {"agree": 1, "disagree": 0}, "mean_difference": 0.135, "mean_absolute_difference_as_percent_of_the_mean_size": 8.4, "mean_absolute_difference_in_changes_between_members_as_percent_of_their_mean_size": 16.7}, "r²SCAN+rVV10 against RPA+rSE": {"on_each_member's_sign": {"agree": 2, "disagree": 0}, "on_each_pair's_order": {"agree": 1, "disagree": 0}, "mean_difference": -0.025, "mean_absolute_difference_as_percent_of_the_mean_size": 1.6, "mean_absolute_difference_in_changes_between_members_as_percent_of_their_mean_size": 9.3}, "rev-vdW-DF2 against RPA+rSE": {"on_each_member's_sign": {"agree": 2, "disagree": 0}, "on_each_pair's_order": {"agree": 1, "disagree": 0}, "mean_difference": 0.315, "mean_absolute_difference_as_percent_of_the_mean_size": 19.6, "mean_absolute_difference_in_changes_between_members_as_percent_of_their_mean_size": 35.2}, "RPBE-D3 against RPA+rSE": {"on_each_member's_sign": {"agree": 2, "disagree": 0}, "on_each_pair's_order": {"agree": 1, "disagree": 0}, "mean_difference": 0.385, "mean_absolute_difference_as_percent_of_the_mean_size": 23.9, "mean_absolute_difference_in_changes_between_members_as_percent_of_their_mean_size": 13.0}, "HSE06-D3 against RPA+rSE": {"on_each_member's_sign": {"agree": 2, "disagree": 0}, "on_each_pair's_order": {"agree": 1, "disagree": 0}, "mean_difference": -0.18, "mean_absolute_difference_as_percent_of_the_mean_size": 11.2, "mean_absolute_difference_in_changes_between_members_as_percent_of_their_mean_size": 14.8}, "ωB97M-V against RPA+rSE": {"on_each_member's_sign": {"agree": 2, "disagree": 0}, "on_each_pair's_order": {"agree": 1, "disagree": 0}, "mean_difference": -0.045, "mean_absolute_difference_as_percent_of_the_mean_size": 2.8, "mean_absolute_difference_in_changes_between_members_as_percent_of_their_mean_size": 1.9}}}]}